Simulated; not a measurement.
{"formula": "Ca2Cu9Zn3", "space_group": "C222", "property": "pair of antisites", "of": {"defect": "Cu and Zn on each other's sites", "charge": 0}, "method": {"name": "r²SCAN supercell, relaxed in a fixed cell", "program": "dft", "known_error": "It wasn't checked against measurement; in our tests larger cells changed it by up to 0.52 eV, and may change it by more where the two atoms aren't neighbours or leave their sites."}, "notes": ["Two nearby atoms of unlike elements, from among Ca, Cu and Zn, were exchanged in a supercell of 56 atoms that repeats every 9.9 Å, and all atoms were relaxed in the fixed cell.", "An element's sites are numbered in the order in which the structure lists them."], "values": {"energy_to_exchange_two_nearby_atoms_eV": -0.03}, "structure": {"cell": {"a": 4.934, "b": 9.037, "c": 9.05}, "sites": [["Ca", "4k", 0.25, 0.25, 0.2487], ["Cu", "2a", 0, 0, 0], ["Cu", "4k", 0.25, 0.25, 0.5597], ["Cu", "4k", 0.25, 0.25, 0.9415], ["Cu", "8l", 0.2475, 0.0595, 0.752], ["Zn", "2b", 0, 0.5, 0], ["Zn", "2c", 0.5, 0, 0.5], ["Zn", "2d", 0, 0, 0.5]], "relaxed_in": "r²SCAN", "starting_structure": "a guess, made by putting other elements into another crystal's structure, and relaxing or resizing it with learned potentials"}, "ground_state": {"method": "r²SCAN", "program": "dft", "energy_above_hull_meV_per_atom": 51, "magnetic_order": "none"}, "notes_on_the_results": {"notes": ["The cheapest pair is Cu1–Zn3 (4.53 Å), whose exchange takes −0.03 eV. Since that is below zero, the crystal is lower with some atoms exchanged than in this order.", "The mean distance to the atoms that were nearest to each site goes from 2.59 to 2.61 Å with Zn on Cu1's site (8 Cu and 2 Zn) and from 2.60 to 2.58 Å with Cu on Zn3's site (8 Cu and 2 Zn, which end at 2.43 to 2.63 Å).", "A learned potential (PET-OMat) gave DFT its first guesses, and found no other low minimum by pushing the atoms around this pair, leaving aside any in which it goes back. Also relaxed: Cu1–Zn2 (5.15 Å), at the same energy; Cu4–Zn3 (2.64 Å), 0.07 eV higher; Cu3–Zn3 (4.75 Å), 0.08 eV higher; Cu4–Zn2 (2.65 Å), 0.08 eV higher; Cu3–Zn2 (4.75 Å), 0.08 eV higher; Cu1–Zn1 (2.47 Å), 0.09 eV higher; Cu2–Zn3 (2.63 Å), 0.11 eV higher; Cu2–Zn2 (2.63 Å), 0.12 eV higher; Cu3–Zn1 (2.63 Å), 0.22 eV higher; Cu4–Zn1 (2.62 Å), 0.26 eV higher; Cu2–Zn1 (4.74 Å), 0.38 eV higher. Part of that comparison is only on the relaxation's coarser k-points. Further pairs were relaxed only with that potential, which puts Ca–Cu3 (2.78 Å), Ca–Cu4 (2.80 Å), Ca–Cu2 (2.81 Å) and 8 more higher, though it can misrank them."]}, "run_times": {"this_property": ["The learned potential PET-OMat, relaxations of a supercell with an antisite pair (56 atoms, 23 defect positions): 43 s on 16 vCPUs (Intel Xeon).", "r²SCAN relaxation in a fixed cell, 13 runs (56 atoms, 3×3×3 k-mesh): from 38 s (3 steps) to 3.9 min (4 steps) on 16 vCPUs, summing to 24 min.", "r²SCAN single point, 34 runs: from 61 s (14 atoms, 768 k-points) to 9.8 min (56 atoms, 192 k-points) on 16 vCPUs, summing to 2.5 h.", "r²SCAN single point (14 atoms, 108 k-points): 48 s on 4 vCPUs (Intel Xeon).", "Together these used 46 vCPU-hours.", "Its runs, timed or not, include those on the perfect crystal."]}}